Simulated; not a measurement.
{"what": "One Ar atom of 35 eV hits bare TiN(100), along the normal, as an ion from a plasma would", "aimed_at": "point 1 of an evenly scattered sequence", "series": "Other records change one of the energy, the projectile, the angle, the aim and the surface.", "method": "Born–Oppenheimer dynamics on r²SCAN forces from plane-wave PAW DFT in VASP, at a cutoff of 400 eV, with the PAW files Ti_sv_GW, N_GW_new and Ar_GW, the Γ point, Gaussian smearing of 0.2 eV and no dipole correction. Our script moved the atoms by velocity Verlet, with a varying time step. The slab was relaxed in r²SCAN, to forces of 0.03 eV/Å, and starts at rest, with no thermal or zero-point motion. The Ar arrives as a neutral atom with 35 eV far from the surface, and stands for an ion that has been neutralised on its way in. The atoms at the slab's back are on weak springs, with friction and a mass of at least 16 daltons, so that they take up the shock as a deep solid would. Atoms over 5.3 Å to the side of the first contact have a weaker friction, which takes up what would have spread sideways, unless the projectile has touched them or they're off their sites. Spin-polarised states are tried as atoms come loose, but only for H and for those with two or more unpaired electrons when free, and not always for fast ones, which can be taken out from 1 Å beyond a bond's length. If a trial's state is lower, and the atom or group that gains the moment is loose, that gets the difference back as motion, having been pulled back by too high a state. Otherwise the difference is lost. Whatever comes clear of the slab is taken out of the cell, and its energy is corrected for the rest of its way by calculating it and the slab apart. The run ends 60 fs after the last atom had 1 eV or was on its way out, or at a limit of time or steps. It goes on for up to 510 fs after the hardest collision while a halogen, or a projectile heavier than He, is driven in and most of the energy is potential, since it may then rebound. If a bond has changed, an atom other than H is over 2 Å from its place, or the slab has gained or lost an atom, it's then relaxed with its back held, which is a sudden quench.", "surface": "The slab was cut from the bulk crystal, with 4 atomic layers. The lowest 2 are held at the bulk's places. For this impact it was repeated sideways, to 2.5 times the area and thickened by 2.1 Å of its crystal. The cell is Ti₁₀₀N₁₀₀, over 178 Å², and 8.5 Å thick. Here only 40 atoms count as its back, and the rest are free.", "known_errors": "This is one trajectory, and no yield or mean. The first collision changes smoothly with the aim and the energy, but what leaves and what damage stays can change wholly with a shift of a few tenths of an Å, as a real surface's vibrations would bring. The surface is undamaged, where one under a plasma is soon disordered. The electrons stay in their ground state, so an ion's neutralisation energy and any heating of the electrons are left out. Along the part of its path that lies no more than 1 Å outside the slab, Lindhard and Scharff's formula puts the projectile's loss to them at 0.6 eV (2% of its energy), which is only a rough guide for so slow an atom. The usual cells' sizes and frictions were tested with the learned potential NEP89 and a ZBL repulsion, on 780 impacts of Ar at 25 to 75 eV on 13 surfaces, against cells of about 800 to 1,500 atoms, which for the amorphous ones were wider but no deeper. The projectile's fate was the same in 97%, and the energy that it kept differed by a mean 0.4% of the impact's. Where either cell lost an atom off its top, both lost as many in about 70%. The counts of broken bonds differed by 28% of their mean. This sort of impact hasn't been checked against measurements.", "depths": "Depths count down from the host's top, which is the highest atom of its own elements in the slab at rest, outside any loose molecule, and are negative above that. Bonds are judged by distance.", "first_atoms_near_the_line_of_flight_in_r²SCAN": [{"atom": "N", "depth_Å": 0.0, "off_the_line_by_Å": 1.08, "bonded_to": "5 Ti", "its_shortest_bond_Å": 2.12, "Bader_charge_e": -1.77}, {"atom": "Ti", "depth_Å": 0.18, "off_the_line_by_Å": 1.12, "bonded_to": "5 N", "its_shortest_bond_Å": 1.99, "Bader_charge_e": 1.83}, {"atom": "Ti", "depth_Å": 2.18, "off_the_line_by_Å": 1.08, "bonded_to": "6 N", "its_shortest_bond_Å": 2.11, "Bader_charge_e": 1.76}, {"atom": "N", "depth_Å": 2.16, "off_the_line_by_Å": 1.12, "bonded_to": "6 Ti", "its_shortest_bond_Å": 1.99, "Bader_charge_e": -1.83}], "outcome_in_r²SCAN": "The Ar is reflected, and keeps 4.23 eV (12.1% of its energy). Nothing else leaves within 437 fs. No bond is left broken or new.", "the_trajectory_in_r²SCAN": {"fs": 437, "steps": 186, "the_projectile's_greatest_depth_Å": -0.3, "its_closest_approaches_Å": {"N": 1.72, "Ti": 1.6}, "what_came_clear": [{"what": "Ar", "through": "the top", "clear_after_fs": 180, "kinetic_energy_far_away_eV": 4.23, "degrees_from_the_normal": 3, "turned_by_degrees": 177, "cost_of_the_rest_of_its_way_when_taken_out_eV": 0.02}], "greatest_kinetic_energy_of_one_of_the_slab's_atoms_eV": {"Ti": {"in_the_trajectory": 10.11, "from_a_head-on_collision_of_two_free_atoms": 34.72}, "N": {"in_the_trajectory": 4.29, "from_a_head-on_collision_of_two_free_atoms": 26.91}}, "where_the_energy_is_at_the_end_eV": {"the_motion_of_all_that_left": 4.23, "the_motion_of_all_that_stayed": 6.45, "potential_energy": 8.4, "taken_up_by_friction": 15.25, "lost_by_the_total's_error": 0.67}, "some_steps": {"columns": ["fs", "the projectile's depth, Å", "its kinetic energy, eV", "its nearest atom, Å", "the slab's kinetic energy, eV", "the potential energy, eV"], "rows": [[1.0, -3.92, 35.03, "N 4.07", 0.0, -0.03], [6.0, -3.27, 35.01, "N 3.44", 0.0, -0.03], [11.0, -2.62, 34.8, "N 2.84", 0.0, 0.18], [16.0, -1.97, 33.22, "N 2.27", 0.03, 1.72], [21.4, -1.33, 25.59, "N 1.83", 0.8, 8.58], [26.6, -0.83, 11.77, "Ti 1.60", 5.31, 17.97], [30.2, -0.62, 6.18, "Ti 1.66", 11.28, 17.47], [50.6, -0.3, 0.58, "Ti 2.13", 13.49, 20.83], [104.2, -1.29, 2.74, "N 2.55", 9.92, 21.12], [135.1, -2.57, 4.05, "N 3.14", 13.61, 14.65], [149.7, -3.22, 4.21, "N 3.26", 15.13, 12.17], [178.3, -4.52, 4.26, "N 3.74", 12.65, 13.23], [220.6, null, null, null, 11.28, 12.68], [428.4, null, null, null, 7.58, 7.53]]}}, "the_hardest_collision": {"about": "The step with the greatest force on the projectile, before anything had left. Its potential energy counts from the slab at rest and the projectile far away, and is a single point in each method on r²SCAN's structures. ", "fs": 26.6, "depth_Å": -0.83, "nearest_atom": "Ti", "distance_Å": 1.6, "r²SCAN_force_eV_per_Å": 39.0, "the_projectile's_kinetic_energy_eV": 11.77, "potential_energy_eV": {"r²SCAN": 17.97, "r²SCAN+rVV10": 17.75, "PBEsol": 16.81, "RPBE": 18.56}, "the_methods'_spread": "1.75 eV, which is 5% of the impact's energy"}, "starting_structure": {"about": "36 atoms at and beneath the first contact, relaxed in r²SCAN. All places are in Cartesian Å, with x and y from the aim, and z from the host's top. The line of flight crosses x = y = 0 at z = 1.98.", "cell": [[12.673, 4.224, 0.0], [-4.224, 12.673, 0.0], [0.0, 0.0, 22.5]], "atoms": ["N -1.04 -0.31 0.00", "N 1.08 1.80 0.00", "N 1.08 -2.43 0.00", "N 3.19 -0.31 0.00", "N -3.15 1.80 0.00", "N -3.15 -2.43 0.00", "N -1.04 3.91 0.00", "N -1.04 -4.54 0.00", "Ti 1.08 -0.31 -0.18", "Ti -1.04 1.80 -0.18", "Ti -1.04 -2.43 -0.18", "Ti -3.15 -0.31 -0.18", "Ti 3.19 1.80 -0.18", "Ti 3.19 -2.43 -0.18", "Ti 1.08 3.91 -0.18", "Ti 1.08 -4.54 -0.18", "Ti -3.15 3.91 -0.18", "N 1.08 -0.31 -2.16", "N -1.04 1.80 -2.16", "N -1.04 -2.43 -2.16", "N -3.15 -0.31 -2.16", "N 3.19 1.80 -2.16", "N 3.19 -2.43 -2.16", "N 1.08 3.91 -2.16", "Ti -1.04 -0.31 -2.18", "Ti 1.08 1.80 -2.18", "Ti 1.08 -2.43 -2.18", "Ti 3.19 -0.31 -2.18", "Ti -3.15 1.80 -2.18", "Ti -3.15 -2.43 -2.18", "Ti -1.04 3.91 -2.18", "Ti 1.08 -0.31 -4.26", "Ti -1.04 1.80 -4.26", "Ti -1.04 -2.43 -4.26", "N -1.04 -0.31 -4.28", "N 1.08 1.80 -4.28"]}, "run_times": ["r²SCAN relaxation in VASP, 2 runs (200 atoms): 3,911 to 8,617 s each on 32 vCPUs (AMD EPYC).", "single points of a free atom or molecule in VASP, in several spin states (r²SCAN) (1 atoms): 32 s on 16 vCPUs (AMD EPYC).", "a leg of a r²SCAN trajectory in VASP, 7 runs (201 atoms): 7,002 to 12,703 s each on 32 vCPUs (AMD EPYC, Intel Xeon).", "single points in VASP (r²SCAN, r²SCAN+rVV10, PBEsol, RPBE), 2 runs (200 to 201 atoms): 2,211 to 2,329 s each on 32 vCPUs (AMD EPYC).", "single points of a free atom or molecule in VASP, in several spin states (r²SCAN, r²SCAN+rVV10, PBEsol, RPBE) (1 atoms): 54 s on 16 vCPUs (AMD EPYC).", "r²SCAN single point in VASP, with Bader's charges by critic2 (200 atoms): 1,158 s on 32 vCPUs (AMD EPYC)."]}